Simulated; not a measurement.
{"formula": "MnAu4Al", "space_group": "C2/m", "property": "magnetic ground state among collinear orders", "method": {"name": "r²SCAN", "program": "dft", "known_error": "On metals of V to Ni other than oxides and halides in our tests, it told rightly whether a magnet has a net moment or is an antiferromagnet in 82 of 96, made strong magnets' net moments 14% too large on average, and gave moments to 13 of 22 that have no magnetic order. Its competing phases and elements may have used one too. Put on one zero, their energies agreed within 0.13 meV per atom in nine of ten, but about one magnetic run in fifty ended in another state."}, "notes": ["The moments are spins alone, and a site's is that within a sphere whose radius is about 0.4 of its atom's shortest bond.", "A label such as Au1 counts that element's sites, in the structure's order.", "The values with spin–orbit coupling rest on a further run, with no atom moved and the spins started along c. All the others leave it out.", "Plain r²SCAN's moments in the antiferromagnetic metals that we tested were about right where the measured ones are large, but 1 to 2 μB too high where those are about 2 μB or less. Plain r²SCAN also gives moments, small or large, to many metals that have no magnetic order."], "caution": "Some of these results are doubtful; see the notes after them.", "structure": {"cell": {"a": 9.485, "b": 3.372, "c": 6.661, "beta": 110.95}, "sites": [["Mn", "2a", 0, 0, 0], ["Au", "4i", 0.3354, 0, 0.1761], ["Au", "4i", 0.3487, 0, 0.6644], ["Al", "2c", 0, 0, 0.5]], "relaxed_in": "r²SCAN", "starting_structure": "a guess, made by putting other elements into another crystal's structure, and relaxing or resizing it with learned potentials"}, "values": {"magnetic_order": "antiferromagnetic", "kind_of_order_is_decided_in_this_method": true, "net_moment_μB_per_formula_unit": 0.0, "site_moments_μB": {"Mn": [4.18, -4.18], "Au1": [0.04, -0.04]}, "with_spin_orbit": {"sizes_of_spin_moments_μB": {"Mn": 4.16}}, "without_it_on_the_same_k_points": {"sizes_of_spin_moments_μB": {"Mn": 4.17}}, "list_of_orders": [{"order": "the ground state's order (spins opposed in none of the Mn–Mn pairs at 3.33 Å, none at 5.05 Å, none at 6.65 Å and all at 6.69 Å)", "energy_meV_per_magnetic_atom": -21}, {"order": "parallel spins", "energy_meV_per_magnetic_atom": 0}, {"order": "spins opposed in half of the Mn–Mn pairs at 3.33 Å, 3/4 at 5.05 Å, all at 6.65 Å and all at 6.69 Å", "energy_meV_per_magnetic_atom": 30}, {"order": "spins opposed in none of the Mn–Mn pairs at 3.33 Å, all at 5.05 Å, none at 6.65 Å and none at 6.69 Å", "energy_meV_per_magnetic_atom": 40}, {"order": "spins opposed in all of the Mn–Mn pairs at 3.33 Å, half at 5.05 Å, none at 6.65 Å and all at 6.69 Å", "energy_meV_per_magnetic_atom": 81}]}, "ground_state": {"method": "r²SCAN", "program": "dft", "energy_above_hull_meV_per_atom": 0}, "notes_on_the_results": {"notes": ["By their coarse meshes of k-points, the list's energies can be several meV off.", "Spins are parallel out to 5.03 Å, and opposed in all of the Mn–Mn pairs at 6.66 Å and in none at 6.74 Å. The spins form alternating (001) layers, 6.2 Å apart.", "This is the lowest state found from seven collinear starts. The list's distances and energies, per Mn, are from rougher runs with fewer k-points, on the structure relaxed from parallel spins. With the two compared states relaxed and with the full k-points, this state lies 25 meV per Mn below parallel spins. The list leaves out further states, from +58 up.", "By our own fit to the orders' energies, the couplings compete. So a non-collinear order, which this search leaves out, may be lower."]}}